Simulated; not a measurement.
{"formula": "Pd8Cu2Al", "space_group": "C2/m", "property": "plasma frequency and Fermi velocity", "method": {"name": "r²SCAN", "program": "The DFT code and BoltzTraP2 26.3.1", "known_error": "In our tests on 28 metals, its plasma frequencies missed the measured ones by 13% in the median and were mostly too high, most of all in the magnets Fe and FeSn, at 1.7 and 2.6 times the measured."}, "notes": ["BoltzTraP2 interpolated the bands from 8854 irreducible k-points. The sums over the Fermi surface are at 300 K, without spin–orbit coupling. The plasma frequency is Drude's, unscreened. All electrons are taken to have one mean free path λ, which isn't calculated. Correlations that make electrons heavier are left out."], "caution": "Some of these results are doubtful; see the notes after them.", "values": {"plasma_frequency_eV": 4.02, "rms_fermi_velocity_1e5_m_per_s": 3.28, "resistivity_times_mean_free_path_1e-16_ohm_m2": 13.2, "lowest_plasma_frequency_eV": 3.48, "highest_plasma_frequency_eV": 4.56, "resistivity_times_mean_free_path_along_best_axis_1e-16_ohm_m2": 11.6, "resistivity_times_mean_free_path_along_worst_axis_1e-16_ohm_m2": 17.0}, "structure": {"cell": {"a": 13.664, "b": 3.911, "c": 6.103, "beta": 106.7}, "sites": [["Pd", "4i", 0.0954, 0, 0.4531], ["Pd", "4i", 0.1798, 0, 0.9157], ["Pd", "4i", 0.3596, 0, 0.8083], ["Pd", "4i", 0.4546, 0, 0.2676], ["Cu", "4i", 0.2739, 0, 0.3631], ["Al", "2a", 0, 0, 0]], "relaxed_in": "r²SCAN", "starting_structure": "a guess, made by putting other elements into a known structure and scaling its cell"}, "ground_state": {"method": "r²SCAN", "program": "dft", "energy_above_hull_meV_per_atom": 25, "magnetic_order": "none"}, "notes_on_the_results": {"notes": ["The plasma frequency is 4.56 eV at 28° from [101], 3.96 along b and 3.48 at 15° from [10−1], with a root mean square of 4.02. On their own k-mesh, these sums have 0.82 states per eV and atom at the Fermi level.", "The resistivity times λ is 11.6 × 10⁻¹⁶ Ω m² at 30° from [101], 12.3 along b and 17.0 at 14° from [10−1], with a harmonic mean of 13.2.", "These figures aren't quite converged: between the two densest k-meshes that were used, the lowest, the middle and the highest plasma frequency differ by 0.15, 0.11 and 0.18 eV, and their root mean square by 4%."]}, "run_times": {"this_property": ["r²SCAN single point with band energies, 23 runs (11 atoms, 336 k-points): from 12 s (bands at 128 k-points) to 31 s (bands at 804 k-points) on 16 vCPUs (AMD EPYC), summing to 8.9 min.", "BoltzTraP2, band interpolation and Boltzmann transport, 4 runs (11 atoms, 8 bands): from 8 s (128 irreducible k-points) to 61 s (2,974 irreducible k-points) on 4 vCPUs (AMD EPYC), summing to 90 s.", "BoltzTraP2, band interpolation and Boltzmann transport (11 atoms, 8 bands, 8,854 irreducible k-points): 3.5 min on 32 vCPUs (AMD EPYC).", "Together these used 4.3 vCPU-hours."]}}